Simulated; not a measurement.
{"formula": "Li2ThS3", "space_group": "C2/m", "property": "band gap", "method": {"name": "HSE06, without phonons or spin–orbit coupling, but for the values that name the coupling", "program": "dft", "known_error": "In our tests on 150 semiconductors to which it gave 1 to 4 eV, HSE06 missed the measured gap by 0.3 eV on average, and was up to about 1 eV too narrow in ionic ones."}, "notes": ["The change that spin–orbit coupling makes to the gap is from HSE06 made self-consistent with it.", "In our tests on 16 gaps under 4 eV, HSE06 with the coupling was 0.2 eV narrower than measured on average, and it can be 1 eV narrower in an ionic crystal.", "Coordinates of k are in the reciprocal axes of the conventional cell."], "values": {"band_gap_eV": 3.37, "gap_type": "indirect, but nearly direct", "valence_top_at": "zone-boundary point k = (0, 0, 0.5)", "conduction_bottom_at": "zone-boundary point k = (0, 1, 0)", "least_direct_gap_eV": 3.4, "least_direct_gap_at": "zone-boundary point k = (0, 1, 0)", "band_gap_with_spin_orbit_eV": 3.32, "gap_type_with_spin_orbit": "indirect", "least_direct_gap_with_spin_orbit_eV": 3.4}, "structure": {"cell": {"a": 6.934, "b": 11.975, "c": 6.598, "beta": 110.56}, "sites": [["Li", "2a", 0, 0, 0], ["Li", "2d", 0, 0.5, 0.5], ["Li", "4g", 0, 0.3381, 0], ["Th", "4h", 0, 0.167, 0.5], ["S", "4i", 0.2462, 0, 0.756], ["S", "8j", 0.2471, 0.1685, 0.2485]], "relaxed_in": "r²SCAN", "starting_structure": "a guess, made by putting other elements into another crystal's structure, and relaxing or resizing it with learned potentials"}, "ground_state": {"method": "r²SCAN", "program": "dft", "energy_above_hull_meV_per_atom": 38, "band_gap_eV": 2.88, "band_gap_with_spin_orbit_eV": 2.84, "magnetic_order": "none"}, "run_times": {"this_property": ["HSE06 single point with band energies, 2 runs (12 atoms): 9 s (20 k-points, bands at 1 k-point) and 25 s (36 k-points, bands at 4 k-points) on 16 vCPUs (Intel Xeon).", "HSE06+SOC single point with band energies (12 atoms, 20 k-points, bands at 1 k-point): 81 s on 16 vCPUs (Intel Xeon).", "Together these used 31 vCPU-minutes."]}}